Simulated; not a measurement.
{"material": "R32 Ni₃Se₂(10-11) on Fm-3m SnF₃(100)", "family": "metals on semiconductors and insulators", "design": {"substrate": "SnF3", "film": "Ni3Se2", "fit": 1}, "method": "One abrupt interface between two stoichiometric slabs in vacuum, at 0 K, with the film strained to the substrate. Indices are on the axes of each space group's standard setting. Each crystal was relaxed beforehand in r²SCAN+rVV10 in VASP. The learned potential PET-MAD ranked its faces and endings, and with D3 chose the arrangement, and but for magnetic metals and some other magnets set the film's thinning and inner displacements and each slab's far face, which DFT holds as they are. r²SCAN+rVV10 in our DFT code (PAW, 480 eV, dipole correction) relaxed up to 6 Å on each side of the interface, and the same atoms of each slab alone, for up to three pairs of endings. The values are those of the pair with the highest work of separation less the cost of its two cuts, which is the potential's less what the bare slabs gain in DFT. Band edges are those of the unstrained bulk crystals in HSE06, plus any spin–orbit shift from r²SCAN in VASP, lined up by the atoms' potentials in each slab's middle, and followed to the interface along any field there.", "check_against_measurements": {"summary": "The barriers were compared with published measurements on 249 pairs, whatever face was measured and with a pair's two barriers related by its measured gap, and were 0.45 eV off for electrons and 0.53 for holes (root mean square), with the largest misses on wide gaps. Their differences between two substrates under one metal beat predicting none, though for electrons only narrowly without the gaps of over 5 eV, but those between two metals on one substrate didn't: they were 0.44 eV off against 0.38, though 70% of those measured at 0.2 eV or more had the right sign. The works were compared with those of 62 pairs, mostly from liquid drops on ceramics or glass and then raised by 28% (the median by which the solid metals' calculated surface energies exceed their liquids' measured surface tensions), and were 0.76 J/m² too high on average, most of all on nitrides, SiC and diamond, and their differences were worse than predicting none (1.04 against 0.54 J/m²). The dipole is unchecked. Where two metals' barriers were calculated to differ by 0.65 eV or more, the measured difference was typically a third of that, so a ranking of metals is the calculation's, and may not hold in real contacts. The 25 electron barriers that were calculated at 0.6 eV or less, with 1.5 eV or more for holes, were 0.5 eV too low on average. About a fifth of the library was added after this comparison: most of its magnets, ordered alloys and semimetals, every crystal of over 24 atoms, and those with Pr, Nd or a noble gas. Eleven electron barriers with those metals, seven of them Cr's, were then 0.77 eV off, or 0.43 without Cr on BN, which was 2.2 eV too low. Three more were stopped unfinished.", "properties": {"electron barrier": {"bar": "missed, with an error in a change of substrate of 0.63 eV, against a bar of 0.40 and 1.31 for predicting no change", "least_change_taken_as_resolved": "0.65 eV"}, "hole barrier": {"bar": "missed, with an error in a change of substrate of 0.80 eV, against a bar of 0.40 and 1.71 for predicting no change", "least_change_taken_as_resolved": "0.8 eV"}}, "failed": {"a barrier's change between two metals on one substrate": "an error of 0.44 eV, against a bar of 0.40 and 0.38 for predicting no change", "work of separation": "an error in a change of 1.04 J/m², against a bar of 0.45 and 0.54 for predicting no change"}}, "known_limit": "Against measurements of liquid metals on crystals with a gap, this method's works of separation did worse than predicting no change. They are those of ideal, clean faces, and can be many times the measured ones, above all on diamond, SiC and nitrides. Our DFT code often warns that a k-mesh, which is shifted off Γ, lacks the crystal's symmetry. For 107 bulk crystals with that warning, the HSE06 gaps were within 0.1 eV of VASP's. Its effect on the slabs is untested.", "warnings": ["Nothing tests how far the two crystals would react in time, or whether this interface could be grown. Other faces, endings or oxygen contents can give very different values."], "substrate": {"formula": "SnF3", "space_group": "Fm-3m", "lattice_lengths_A": [8.683, 8.683, 8.683], "face": "(100)", "cells_in_the_ending": 1, "outer_planes_before_relaxing": "F, Sn₂F₄ at 2.0 Å", "on_the_relaxed_bare_face": "each element's outermost atom lies at a depth of 0.0 Å for F and 1.7 Å for Sn", "hse06_gap_eV": 3.97, "r2scan_rvv10_gap_without_spin_orbit_coupling_eV": 3.2, "spin_orbit_coupling_included": true, "bare_ionisation_energy_eV": 8.16, "bare_electron_affinity_eV": 4.19}, "film": {"formula": "Ni3Se2", "space_group": "R32", "lattice_lengths_A": [5.96, 5.96, 7.173], "face": "(10-11)", "cells_in_the_ending": 1, "outer_planes_before_relaxing": "NiSe, Ni at 1.1 Å, NiSe at 2.1 Å", "on_the_relaxed_bare_face": "each element's outermost atom lies at a depth of 0.0 Å for Se and 0.3 Å for Ni", "note": "The lattice lengths are the unstrained crystal's, and the bare levels the strained film's.", "bare_work_function_eV": 4.64}, "fit": "2 cells of Ni₃Se₂(10-11) on 1 of SnF₃(100), with [1-210] along [011], in 37.7 Å² and 70 atoms; the film is strained by +4.2% and +3.0% in the plane and −3.2% along its normal", "values": {"electron_barrier_eV": 1.06, "hole_barrier_eV": 2.91, "work_of_separation_J_per_m2": 0.46, "shortest_distance_across_A": 2.03, "interface_dipole_eV": -0.6}, "standard_errors": {}, "definitions": {"electron_barrier_eV": "The substrate's conduction edge less the Fermi level.", "hole_barrier_eV": "The Fermi level less the substrate's valence edge.", "work_of_separation_J_per_m2": "The energy to part the interface into two relaxed slabs, with the film still strained.", "shortest_distance_across_A": "The shortest distance between an atom of the substrate and one of the film.", "interface_dipole_eV": "How far joining raises the film's levels against the substrate's, from where a common vacuum level puts them."}, "search": ["the learned potential PET-MAD, with D3's dispersion, relaxed 32 placings, and has a work of separation of 0.54 J/m² for this one", "SnF₃ ends, before relaxing and in one cell of its face, in F, Sn₂F₄ at 2.0 Å", "Ni₃Se₂ ends, before relaxing and in one cell of its face, in NiSe, Ni at 1.1 Å, NiSe at 2.1 Å", "Ni₃Se₂ is chiral, and the search may have laid it in either hand"], "other_endings": [], "bonding": "shortest distance across 2.03 Å (Ni–F, the film's atom first); contacts within 1.17 times their covalent radii and 0.7 Å of both atoms' shortest: Ni–F 2.7 per nm² at 2.03 Å, Ni–Sn 2.7 per nm² at 3.02 Å", "structure": {"cell_A": [[6.14, 0.0, 0.0], [0.0, 6.14, 0.0], [0.0, 0.0, 46.08]], "symbols": "F Sn Sn F F F F F F Sn Sn F F F F F F Sn Sn F F F F F F Sn Sn F F F F F F Sn Sn F F F F F Se Ni Ni Ni Se Se Ni Ni Ni Se Se Ni Ni Ni Se Se Ni Ni Ni Se Se Ni Ni Ni Se Se Ni Ni Ni Se", "substrate_atoms": 40, "positions_from_the_learned_potential_A": [[6.09, 0.2, 7.07], [6.13, 5.79, 8.9], [3.08, 2.63, 8.75], [4.72, 1.02, 9.4], [1.42, 4.4, 8.69], [4.71, 4.39, 8.73], [1.4, 1.03, 9.36], [0.01, 5.29, 10.82], [3.07, 3.05, 10.89], [3.07, 3.07, 12.92], [6.14, 0.0, 12.92], [1.67, 4.47, 12.92], [4.47, 1.67, 12.92], [1.67, 1.67, 12.92], [4.47, 4.47, 12.92], [3.07, 3.07, 14.91], [6.14, 0.0, 15.28], [0.0, 0.0, 17.27], [3.07, 3.07, 17.27], [4.74, 1.4, 17.27], [1.4, 4.74, 17.27], [4.74, 4.74, 17.27], [1.4, 1.4, 17.27], [0.0, 0.0, 19.25], [3.07, 3.07, 19.62], [3.07, 3.07, 21.61], [0.0, 0.0, 21.61], [1.67, 4.47, 21.61], [4.47, 1.67, 21.61], [1.67, 1.67, 21.61], [4.47, 4.47, 21.61], [3.08, 3.13, 23.65], [6.08, 1.19, 23.65], [0.04, 0.56, 25.49], [3.04, 3.64, 25.87], [4.78, 1.91, 25.96], [1.42, 5.31, 25.05], [4.76, 5.33, 25.22], [1.49, 1.92, 25.79], [0.21, 0.0, 27.35], [3.3, 3.51, 39.01], [2.36, 5.68, 38.71], [1.76, 1.92, 37.92], [5.68, 1.04, 36.85], [3.37, 0.39, 36.86], [3.4, 3.3, 34.85], [2.6, 5.64, 34.85], [1.81, 1.81, 33.84], [5.67, 1.04, 32.84], [3.4, 0.31, 32.83], [3.39, 3.27, 30.79], [2.61, 5.64, 30.82], [1.82, 1.76, 29.76], [2.51, 4.1, 28.79], [3.37, 0.18, 28.74], [0.23, 0.44, 39.01], [5.43, 2.61, 38.71], [4.83, 4.99, 37.92], [2.61, 4.11, 36.85], [0.3, 3.46, 36.86], [0.33, 0.23, 34.85], [5.67, 2.57, 34.85], [4.88, 4.88, 33.84], [2.61, 4.11, 32.82], [0.33, 3.38, 32.82], [0.34, 0.19, 30.85], [5.68, 2.54, 30.81], [4.87, 4.81, 29.78], [5.62, 1.03, 28.9], [0.32, 3.27, 28.75]], "relaxed_positions_A": [[6.09, 0.2, 7.07], [6.13, 5.79, 8.9], [3.08, 2.63, 8.75], [4.72, 1.02, 9.4], [1.42, 4.4, 8.69], [4.71, 4.39, 8.73], [1.4, 1.03, 9.36], [0.01, 5.29, 10.82], [3.07, 3.05, 10.89], [3.07, 3.07, 12.92], [6.14, 0.0, 12.92], [1.67, 4.47, 12.92], [4.47, 1.67, 12.92], [1.67, 1.67, 12.92], [4.47, 4.47, 12.92], [3.07, 3.07, 14.91], [6.14, 0.0, 15.28], [0.0, 0.0, 17.27], [3.07, 3.07, 17.27], [4.74, 1.4, 17.27], [1.4, 4.74, 17.27], [4.74, 4.74, 17.27], [1.4, 1.4, 17.27], [0.0, 0.0, 19.25], [3.07, 3.07, 19.62], [3.07, 3.07, 21.61], [0.0, 0.0, 21.61], [1.67, 4.47, 21.61], [4.47, 1.67, 21.61], [1.67, 1.67, 21.61], [4.47, 4.47, 21.61], [3.08, 3.13, 23.64], [6.12, 1.09, 23.64], [0.05, 0.51, 25.49], [3.03, 3.6, 25.87], [4.78, 1.86, 25.9], [1.45, 5.26, 25.09], [4.78, 5.27, 25.21], [1.49, 1.9, 25.75], [0.24, -0.0, 27.36], [3.31, 3.53, 39.0], [2.37, 5.71, 38.7], [1.77, 1.94, 37.9], [5.69, 1.07, 36.83], [3.38, 0.42, 36.85], [3.41, 3.32, 34.84], [2.61, 5.67, 34.84], [1.82, 1.83, 33.83], [5.68, 1.06, 32.82], [3.4, 0.32, 32.81], [3.4, 3.26, 30.77], [2.6, 5.64, 30.79], [1.82, 1.75, 29.74], [2.49, 4.09, 28.8], [3.35, 0.17, 28.69], [0.24, 0.46, 39.0], [5.44, 2.64, 38.7], [4.84, 5.01, 37.9], [2.62, 4.14, 36.83], [0.31, 3.49, 36.85], [0.34, 0.25, 34.84], [5.68, 2.6, 34.84], [4.89, 4.9, 33.83], [2.62, 4.13, 32.8], [0.34, 3.4, 32.81], [0.33, 0.19, 30.83], [5.69, 2.54, 30.8], [4.86, 4.81, 29.77], [5.58, 1.03, 28.91], [0.3, 3.27, 28.71]], "largest_force_eV_per_A": 0.042}, "run_times": ["structure search with the learned potential PET-MAD and D3 (70 atoms): 217 s on 16 vCPUs (AMD EPYC).", "r²SCAN+rVV10 potentials and edges of a bulk crystal in our DFT code (8 atoms): 5 s on 16 vCPUs (AMD EPYC).", "HSE06 band edges of a bulk crystal in our DFT code (8 atoms): 7 s on 16 vCPUs (AMD EPYC).", "r²SCAN+rVV10 relaxation of a slab in our DFT code, 3 runs (30 to 70 atoms): 35 to 235 s each on 16 vCPUs (AMD EPYC).", "r²SCAN+rVV10 single point of a slab in our DFT code, 3 runs (30 to 70 atoms): 34 to 143 s each on 16 vCPUs (AMD EPYC)."]}